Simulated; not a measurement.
{"material": "amorphous Ge₃₈Si₁₆S₂₉.₄Te₁₆.₆", "family": "chalcogenide glasses", "design": {"Ge": 38, "As": 0, "Sb": 0, "Si": 16, "Ga": 0, "chalcogens": {"S": 64, "Te": 36}}, "nominal_atomic_percent": {"Ge": 38, "Si": 16, "S": 29.44, "Te": 16.56}, "method": "One small cell of this glass, which a learned potential quenched from the melt. r²SCAN-D3 in the DFT code relaxed the atoms without spin, in a cell whose volume the potential had set, and HSE06 was run on the result. A gap lies between a cell's highest filled and lowest empty levels at Γ. The gap without tail states leaves about four orbitals per hundred atoms out of each band. The formation energy is from the elements' crystals, with no correction. The quench is many orders of magnitude faster than any real melt's, and the glass has no hydrogen or pores, so a deposited film may be denser or lighter. This composition may crystallise or unmix when it is really melted. In tests r²SCAN-D3 lowered the potential's resting cells by 20 to 75 meV/atom, so the potential's structures are approximate.", "check_against_measurements": "None of these values has been checked against measurements.", "atoms_in_the_cell": {"Ge": 31, "S": 24, "Si": 13, "Te": 13}, "shows_crystalline_order": false, "formation_energy_ev_per_atom": -0.151, "r2scan_gap_ev": 0.51, "r2scan_gap_without_tail_states_ev": 1.376, "hse06_gap_ev": 0.82, "hse06_gap_without_tail_states_ev": 1.74, "relaxation": {"converged": true, "steps": 13, "energy_change_ev": -1.813, "largest_force_left_ev_per_angstrom": 0.042}, "structure_from_the_learned_potential": {"cubic_cell_side_angstrom": 13.241, "positions_angstrom": {"Ge": [[12.861, 11.491, 2.704], [0.867, 11.915, 0.452], [11.662, 9.277, 8.254], [12.032, 2.956, 10.78], [9.779, 11.456, 5.198], [9.56, 0.668, 5.447], [5.815, 5.382, 11.488], [3.801, 10.788, 6.42], [3.626, 2.801, 8.012], [0.782, 8.488, 8.659], [5.467, 7.274, 5.462], [9.839, 10.586, 9.402], [8.188, 3.518, 7.879], [0.149, 0.38, 3.844], [6.594, 5.935, 7.254], [12.328, 12.849, 7.755], [11.837, 10.839, 6.419], [1.914, 10.338, 10.002], [3.535, 4.257, 11.719], [3.048, 1.784, 11.911], [0.75, 6.045, 9.311], [1.998, 0.965, 0.802], [12.172, 3.992, 3.765], [2.026, 8.973, 6.501], [5.939, 9.69, 5.316], [2.966, 4.849, 9.372], [12.083, 1.102, 5.821], [0.409, 12.341, 9.809], [5.427, 1.66, 9.448], [10.115, 13.062, 8.901], [11.326, 4.995, 12.941]], "S": [[9.522, 6.522, 12.845], [3.172, 11.59, 3.151], [6.621, 0.142, 8.156], [12.325, 8.216, 11.691], [2.38, 8.028, 2.317], [3.787, 1.933, 3.743], [9.963, 3.998, 4.382], [7.905, 10.027, 8.285], [2.781, 12.914, 6.271], [9.185, 7.998, 5.707], [7.143, 2.794, 3.053], [2.347, 4.812, 2.787], [6.12, 9.913, 3.021], [3.117, 6.918, 5.667], [5.682, 13.19, 1.508], [5.431, 6.367, 3.377], [6.238, 12.97, 4.713], [10.292, 1.586, 1.86], [9.257, 9.737, 11.469], [1.72, 6.041, 12.721], [11.731, 6.167, 6.401], [0.168, 2.368, 0.54], [4.778, 0.5, 11.278], [11.147, 3.48, 8.646]], "Si": [[2.577, 0.16, 4.207], [5.763, 1.185, 3.249], [13.074, 6.183, 11.566], [9.174, 2.183, 3.608], [3.35, 6.549, 3.528], [12.362, 2.006, 2.35], [1.345, 6.281, 1.613], [10.205, 7.854, 11.372], [12.594, 4.772, 7.784], [10.404, 7.485, 7.404], [5.326, 11.831, 3.122], [8.493, 1.05, 7.588], [8.217, 9.876, 6.194]], "Te": [[10.08, 1.069, 11.235], [0.582, 3.302, 6.088], [9.226, 6.529, 9.405], [4.901, 6.711, 9.214], [5.694, 3.561, 6.421], [7.305, 3.304, 10.454], [1.263, 1.625, 9.894], [0.171, 9.635, 4.673], [12.133, 12.082, 11.951], [2.466, 10.191, 12.567], [10.305, 10.968, 2.69], [12.113, 6.245, 2.136], [4.23, 10.921, 8.983]]}}, "structure_relaxed_by_dft": {"cubic_cell_side_angstrom": 13.241, "positions_angstrom": {"Ge": [[12.963, 11.466, 2.633], [1.082, 11.751, 0.253], [11.602, 9.263, 8.18], [12.198, 3.007, 10.738], [9.724, 11.514, 5.13], [9.546, 0.746, 5.585], [5.701, 5.464, 11.675], [3.769, 10.718, 6.368], [3.619, 2.728, 7.782], [0.726, 8.487, 8.607], [5.234, 7.259, 5.783], [9.859, 10.632, 9.37], [8.31, 3.608, 8.07], [0.219, 0.379, 3.8], [6.535, 6.19, 7.644], [12.329, 12.791, 7.809], [11.751, 10.849, 6.387], [2.006, 10.285, 9.88], [3.353, 4.242, 11.63], [2.812, 1.811, 12.049], [0.677, 5.953, 9.204], [1.939, 0.903, 1.0], [12.188, 4.271, 3.693], [1.861, 9.068, 6.333], [5.857, 9.637, 5.364], [2.861, 4.737, 9.256], [12.17, 1.057, 5.879], [0.496, 12.27, 9.781], [5.293, 1.794, 9.482], [10.153, 13.126, 9.011], [11.302, 5.131, 13.043]], "S": [[9.56, 6.74, 12.875], [3.221, 11.542, 3.209], [6.573, 0.199, 8.357], [12.463, 8.323, 11.466], [2.648, 8.042, 2.117], [3.878, 1.875, 3.8], [9.94, 4.051, 4.313], [7.896, 10.073, 8.263], [2.845, 12.803, 6.32], [9.065, 7.964, 5.683], [7.183, 2.726, 3.131], [2.348, 4.865, 2.663], [6.071, 9.767, 3.08], [2.826, 6.998, 5.609], [5.822, 13.103, 1.547], [5.397, 6.253, 3.723], [6.236, 12.832, 4.759], [10.312, 1.401, 1.965], [9.307, 9.865, 11.438], [1.786, 5.96, 12.528], [11.622, 6.133, 6.278], [0.077, 2.209, 0.552], [4.616, 0.671, 11.349], [11.256, 3.3, 8.575]], "Si": [[2.634, 0.12, 4.24], [5.838, 1.108, 3.308], [12.966, 6.18, 11.461], [9.241, 2.177, 3.657], [3.348, 6.567, 3.478], [12.33, 2.086, 2.453], [1.45, 6.38, 1.421], [10.317, 7.991, 11.362], [12.492, 4.754, 7.672], [10.338, 7.452, 7.377], [5.374, 11.736, 3.107], [8.45, 1.115, 7.812], [8.184, 9.894, 6.174]], "Te": [[10.242, 1.273, 11.229], [0.45, 3.244, 5.947], [9.473, 6.462, 9.519], [4.602, 6.726, 9.464], [5.857, 3.789, 6.669], [7.139, 3.329, 10.574], [1.255, 1.563, 9.879], [13.158, 9.478, 4.585], [12.287, 11.828, 11.899], [2.725, 9.971, 12.364], [10.385, 10.836, 2.679], [12.316, 6.891, 1.692], [4.373, 10.647, 8.891]]}}, "run_times": ["a learned potential's quench at 0.5 K/ps in LAMMPS, 4 melts to a run, 4 runs (399 to 401 atoms): 5,404 to 6,785 s each on 4 vCPUs (AMD EPYC).", "a learned potential's quench of 6 small cells in LAMMPS (79 atoms): 257 s on 4 vCPUs (AMD EPYC).", "r²SCAN-D3 relaxation, 6 runs (79 to 82 atoms): 77 to 133 s each on 16 vCPUs (AMD EPYC, Intel Xeon).", "r²SCAN-D3 single point, 6 runs (79 to 82 atoms): 7 to 10 s each on 16 vCPUs (AMD EPYC, Intel Xeon).", "HSE06 single point, 6 runs (79 to 82 atoms): 18 to 33 s each on 16 vCPUs (AMD EPYC, Intel Xeon)."]}